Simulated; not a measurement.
{"material": "amorphous Sr₅₈Si₃₇Ta₅ oxynitride with 34% N", "family": "silicate, aluminate and oxynitride glasses", "design": {"Al": 0, "Mg": 0, "Sr": 58, "La": 0, "Y": 0, "Sc": 0, "Ta": 5, "Ti": 0, "nitrogen": 34}, "nominal_atomic_percent": {"Sr": 25.95, "Si": 16.55, "Ta": 2.24, "O": 36.47, "N": 18.79}, "method": "One small cell of this glass, which a learned potential quenched from the melt. r²SCAN in the DFT code relaxed the atoms without spin, in a cell whose volume the potential had set, and HSE06 was run on the result. A gap lies between a cell's highest filled and lowest empty levels at Γ, so tail and defect states count. The formation energy is from the elements' crystals and O₂ and N₂ molecules, with no correction. The quench is many orders of magnitude faster than any real melt's, and the glass has no hydrogen or pores, so a deposited film may be denser or lighter. This composition may crystallise, unmix or lose nitrogen when it is really melted.", "check_against_measurements": "None of these values has been checked against measurements.", "atoms_in_the_cell": {"N": 15, "O": 29, "Si": 14, "Sr": 21, "Ta": 1}, "shows_crystalline_order": false, "formation_energy_ev_per_atom": -2.448, "r2scan_gap_ev": 2.596, "hse06_gap_ev": 3.41, "relaxation": {"converged": true, "steps": 12, "energy_change_ev": -0.225, "largest_force_left_ev_per_angstrom": 0.023}, "structure_from_the_learned_potential": {"cubic_cell_side_angstrom": 10.847, "positions_angstrom": {"N": [[5.641, 2.371, 9.824], [3.416, 4.225, 10.023], [10.625, 8.813, 1.838], [5.811, 0.92, 7.353], [6.178, 5.187, 10.488], [9.983, 4.845, 6.354], [8.608, 5.441, 1.138], [10.085, 7.268, 8.01], [7.92, 5.434, 8.218], [10.08, 5.353, 3.61], [5.22, 4.631, 7.891], [7.702, 5.947, 4.927], [10.648, 0.744, 2.723], [6.196, 6.141, 2.472], [8.531, 9.887, 3.628]], "O": [[3.938, 0.105, 9.249], [7.742, 9.995, 6.784], [8.539, 3.292, 4.668], [8.286, 2.37, 1.172], [2.176, 4.047, 3.998], [10.678, 3.563, 1.64], [4.726, 10.099, 1.491], [5.313, 4.679, 4.697], [1.157, 1.282, 5.97], [5.469, 7.429, 4.776], [0.372, 1.577, 10.519], [10.456, 4.726, 9.04], [7.253, 10.344, 9.367], [8.514, 1.449, 7.808], [1.81, 7.592, 3.26], [2.001, 7.577, 7.41], [5.825, 7.189, 8.368], [0.451, 6.133, 1.313], [2.79, 0.947, 2.245], [2.517, 4.614, 7.391], [7.144, 7.675, 0.424], [0.361, 9.137, 6.132], [9.051, 10.709, 0.903], [4.91, 3.423, 1.35], [2.196, 7.986, 0.685], [5.376, 1.237, 3.272], [3.857, 10.072, 3.994], [0.73, 9.47, 8.768], [3.576, 2.344, 7.931]], "Si": [[6.155, 6.013, 4.195], [1.024, 7.658, 1.812], [6.303, 5.643, 8.766], [7.322, 0.287, 7.909], [10.063, 5.113, 1.931], [7.013, 6.104, 0.948], [3.708, 4.003, 8.355], [0.512, 8.325, 7.572], [9.632, 5.59, 7.878], [4.827, 1.41, 8.672], [5.013, 3.785, 10.621], [9.032, 4.885, 4.903], [4.18, 0.246, 2.716], [9.651, 10.149, 2.399]], "Sr": [[3.711, 2.863, 5.203], [0.195, 2.821, 4.223], [6.262, 10.275, 4.831], [1.577, 6.173, 9.623], [8.553, 7.485, 3.066], [6.762, 3.44, 2.853], [7.125, 3.336, 6.754], [0.668, 2.843, 7.965], [2.005, 10.463, 0.047], [7.756, 7.616, 6.803], [1.44, 10.029, 3.955], [6.619, 0.726, 0.669], [2.525, 3.432, 1.629], [4.15, 6.53, 6.651], [4.206, 7.867, 2.585], [1.174, 6.003, 5.126], [9.658, 0.162, 5.769], [2.478, 10.525, 7.235], [5.381, 8.887, 9.987], [9.2, 8.746, 10.233], [8.382, 3.735, 10.032]], "Ta": [[10.067, 1.668, 1.156]]}}, "structure_relaxed_by_dft": {"cubic_cell_side_angstrom": 10.847, "positions_angstrom": {"N": [[5.604, 2.394, 9.867], [3.401, 4.284, 10.027], [10.675, 8.868, 1.855], [5.748, 0.941, 7.363], [6.152, 5.214, 10.474], [9.958, 4.898, 6.319], [8.579, 5.404, 1.147], [10.196, 7.232, 8.075], [7.939, 5.44, 8.231], [10.085, 5.362, 3.596], [5.217, 4.664, 7.862], [7.706, 6.04, 4.899], [10.656, 0.786, 2.74], [6.213, 6.18, 2.459], [8.598, 9.869, 3.692]], "O": [[3.907, 0.12, 9.274], [7.67, 9.967, 6.772], [8.471, 3.372, 4.637], [8.265, 2.363, 1.168], [2.131, 3.972, 4.025], [10.67, 3.574, 1.605], [4.729, 9.984, 1.409], [5.334, 4.717, 4.686], [1.115, 1.268, 6.048], [5.423, 7.45, 4.751], [0.334, 1.548, 10.524], [10.458, 4.642, 9.001], [7.213, 10.355, 9.347], [8.459, 1.423, 7.761], [1.806, 7.556, 3.232], [2.143, 7.681, 7.656], [5.856, 7.21, 8.348], [0.415, 6.151, 1.296], [2.824, 0.852, 2.159], [2.546, 4.628, 7.34], [7.204, 7.681, 0.399], [0.519, 9.013, 6.124], [9.044, 10.731, 0.943], [4.846, 3.519, 1.387], [2.175, 7.957, 0.648], [5.451, 1.11, 3.093], [3.877, 10.009, 3.921], [0.644, 9.576, 8.73], [3.547, 2.383, 7.987]], "Si": [[6.162, 6.058, 4.18], [1.017, 7.658, 1.79], [6.316, 5.654, 8.755], [7.261, 0.284, 7.878], [10.045, 5.114, 1.923], [7.013, 6.118, 0.929], [3.711, 4.056, 8.369], [0.6, 8.32, 7.634], [9.656, 5.565, 7.879], [4.796, 1.436, 8.71], [4.984, 3.822, 10.657], [9.004, 4.943, 4.872], [4.209, 0.147, 2.625], [9.66, 10.183, 2.431]], "Sr": [[3.702, 3.046, 5.375], [0.115, 2.802, 4.312], [6.295, 10.198, 4.743], [1.535, 6.114, 9.696], [8.57, 7.49, 2.977], [6.73, 3.435, 2.839], [7.151, 3.364, 6.743], [0.736, 2.749, 8.073], [1.965, 10.439, 0.045], [7.809, 7.59, 6.797], [1.452, 10.002, 3.919], [6.632, 0.707, 0.68], [2.513, 3.331, 1.692], [4.154, 6.589, 6.68], [4.177, 7.79, 2.53], [1.144, 5.977, 5.068], [9.715, 0.022, 5.908], [2.525, 10.535, 7.226], [5.39, 8.867, 9.994], [9.226, 8.848, 10.157], [8.374, 3.762, 10.064]], "Ta": [[10.047, 1.702, 1.17]]}}, "run_times": ["a learned potential's quench at 7 K/ps in LAMMPS, 4 melts to a run, 4 runs (398 to 400 atoms): 4,390 to 4,455 s each on 4 vCPUs (AMD EPYC).", "a learned potential's quench of 6 small cells in LAMMPS (83 atoms): 165 s on 4 vCPUs (AMD EPYC).", "r²SCAN relaxation, 6 runs (76 to 83 atoms): 48 to 190 s each on 16 vCPUs (AMD EPYC, Intel Xeon).", "r²SCAN single point, 6 runs (76 to 83 atoms): 11 to 15 s each on 16 vCPUs (AMD EPYC).", "HSE06 single point, 6 runs (76 to 83 atoms): 23 to 30 s each on 16 vCPUs (AMD EPYC, Intel Xeon)."]}